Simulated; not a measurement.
{"material": "amorphous Si₆₁Al₃₀Ti₉ oxynitride with 7% N", "family": "silicate, aluminate and oxynitride glasses", "design": {"Al": 30, "Mg": 0, "Sr": 0, "La": 0, "Y": 0, "Sc": 0, "Ta": 0, "Ti": 9, "nitrogen": 7}, "nominal_atomic_percent": {"Si": 21.88, "Al": 10.76, "Ti": 3.23, "O": 59.64, "N": 4.49}, "method": "One small cell of this glass, which a learned potential quenched from the melt. r²SCAN in the DFT code relaxed the atoms without spin, in a cell whose volume the potential had set, and HSE06 was run on the result. A gap lies between a cell's highest filled and lowest empty levels at Γ, so tail and defect states count. The formation energy is from the elements' crystals and O₂ and N₂ molecules, with no correction. The quench is many orders of magnitude faster than any real melt's, and the glass has no hydrogen or pores, so a deposited film may be denser or lighter. This composition may crystallise, unmix or lose nitrogen when it is really melted.", "check_against_measurements": "None of these values has been checked against measurements.", "atoms_in_the_cell": {"Al": 8, "N": 4, "O": 48, "Si": 18, "Ti": 3}, "shows_crystalline_order": false, "formation_energy_ev_per_atom": -2.815, "r2scan_gap_ev": 2.658, "hse06_gap_ev": 3.921, "relaxation": {"converged": true, "steps": 9, "energy_change_ev": -0.156, "largest_force_left_ev_per_angstrom": 0.038}, "structure_from_the_learned_potential": {"cubic_cell_side_angstrom": 10.398, "positions_angstrom": {"Al": [[10.284, 0.709, 5.857], [3.516, 7.381, 4.917], [8.707, 2.308, 8.42], [6.838, 9.253, 7.84], [4.843, 3.064, 6.285], [5.727, 8.617, 5.404], [3.183, 2.503, 3.924], [3.03, 0.243, 5.313]], "N": [[10.09, 5.048, 5.375], [1.535, 0.135, 6.444], [2.436, 9.045, 1.408], [1.268, 0.764, 0.855]], "O": [[5.471, 8.181, 7.243], [4.538, 0.603, 0.675], [6.462, 2.53, 6.681], [2.555, 7.19, 3.526], [6.198, 0.054, 8.886], [1.949, 3.531, 4.503], [10.246, 4.042, 3.024], [9.962, 5.739, 1.063], [5.351, 6.976, 4.734], [3.318, 6.79, 6.527], [8.662, 7.28, 5.851], [4.029, 9.15, 5.109], [10.061, 2.346, 5.08], [9.356, 9.996, 4.829], [8.756, 3.29, 1.166], [4.478, 4.726, 0.388], [10.011, 1.85, 9.388], [7.856, 7.172, 1.658], [6.35, 9.089, 0.638], [6.941, 9.749, 6.095], [3.003, 8.879, 7.99], [0.921, 9.449, 9.283], [8.857, 1.172, 6.999], [4.679, 7.778, 2.176], [9.672, 6.955, 3.404], [1.012, 3.925, 7.405], [3.998, 1.786, 5.366], [5.237, 4.342, 5.174], [0.38, 8.27, 7.121], [3.875, 3.067, 2.453], [8.27, 8.351, 8.186], [2.185, 2.347, 9.183], [2.737, 0.772, 3.526], [7.213, 1.03, 0.805], [6.823, 9.128, 3.793], [4.238, 6.814, 9.14], [2.379, 5.008, 9.208], [7.378, 2.829, 9.384], [7.461, 1.337, 4.416], [6.274, 3.281, 1.458], [0.892, 3.464, 0.69], [2.678, 6.467, 0.941], [10.213, 8.448, 1.137], [5.382, 5.285, 2.782], [8.814, 3.691, 7.269], [9.718, 6.058, 7.927], [3.742, 3.56, 7.477], [7.553, 5.504, 4.329]], "Si": [[0.993, 9.447, 0.516], [1.455, 9.353, 7.714], [9.485, 7.117, 1.785], [3.048, 7.597, 2.037], [0.95, 2.079, 10.215], [10.065, 4.16, 1.445], [3.983, 7.61, 7.75], [5.919, 5.464, 4.295], [10.064, 4.737, 7.056], [3.45, 5.76, 10.116], [7.421, 2.63, 0.568], [2.383, 3.689, 8.273], [7.779, 10.167, 4.702], [6.019, 0.176, 0.08], [9.35, 7.544, 7.329], [4.94, 4.07, 1.785], [9.018, 6.199, 4.683], [0.374, 3.724, 4.492]], "Ti": [[2.96, 0.43, 1.658], [6.426, 8.163, 2.113], [7.981, 2.404, 5.848]]}}, "structure_relaxed_by_dft": {"cubic_cell_side_angstrom": 10.398, "positions_angstrom": {"Al": [[10.272, 0.722, 5.83], [3.492, 7.371, 4.938], [8.71, 2.328, 8.405], [6.829, 9.195, 7.881], [4.836, 3.086, 6.295], [5.71, 8.618, 5.426], [3.232, 2.523, 3.904], [3.014, 0.265, 5.31]], "N": [[10.107, 5.024, 5.352], [1.523, 0.169, 6.449], [2.319, 9.0, 1.424], [1.255, 0.734, 0.819]], "O": [[5.455, 8.151, 7.255], [4.545, 0.519, 0.742], [6.497, 2.63, 6.633], [2.56, 7.155, 3.533], [6.187, 10.338, 8.989], [1.974, 3.523, 4.491], [10.251, 4.045, 3.001], [9.983, 5.743, 1.036], [5.34, 6.978, 4.74], [3.311, 6.765, 6.539], [8.683, 7.245, 5.843], [4.006, 9.145, 5.132], [10.069, 2.334, 5.028], [9.346, 9.955, 4.863], [8.793, 3.295, 1.087], [4.485, 4.745, 0.354], [10.031, 1.841, 9.346], [7.808, 7.076, 1.694], [6.537, 9.146, 0.821], [6.915, 9.74, 6.138], [2.986, 8.887, 7.965], [0.884, 9.434, 9.267], [8.812, 1.2, 6.951], [4.623, 7.91, 2.16], [9.656, 6.927, 3.385], [1.062, 3.916, 7.367], [4.013, 1.795, 5.374], [5.167, 4.334, 5.111], [0.389, 8.28, 7.089], [3.936, 3.125, 2.462], [8.295, 8.336, 8.173], [2.208, 2.349, 9.172], [2.73, 0.794, 3.531], [7.191, 1.102, 0.826], [6.83, 9.091, 3.85], [4.189, 6.853, 9.162], [2.35, 5.021, 9.213], [7.361, 2.824, 9.344], [7.462, 1.318, 4.459], [6.323, 3.391, 1.431], [0.919, 3.446, 0.681], [2.676, 6.451, 0.967], [10.119, 8.443, 1.11], [5.404, 5.37, 2.753], [8.868, 3.693, 7.264], [9.785, 6.055, 7.902], [3.779, 3.605, 7.513], [7.538, 5.46, 4.374]], "Si": [[0.921, 9.437, 0.501], [1.446, 9.365, 7.701], [9.44, 7.089, 1.766], [3.026, 7.59, 2.049], [0.962, 2.076, 10.187], [10.086, 4.164, 1.42], [3.953, 7.609, 7.753], [5.902, 5.468, 4.29], [10.108, 4.726, 7.042], [3.428, 5.768, 10.113], [7.424, 2.681, 0.533], [2.401, 3.698, 8.278], [7.775, 10.155, 4.753], [6.039, 0.164, 0.178], [9.376, 7.527, 7.312], [4.971, 4.132, 1.761], [9.024, 6.168, 4.673], [0.398, 3.705, 4.463]], "Ti": [[2.925, 0.351, 1.663], [6.415, 8.113, 2.19], [7.999, 2.474, 5.798]]}}, "run_times": ["a learned potential's quench at 7 K/ps in LAMMPS, 4 melts to a run, 4 runs (399 to 404 atoms): 3,995 to 4,216 s each on 4 vCPUs (AMD EPYC).", "a learned potential's quench of 6 small cells in LAMMPS (81 atoms): 217 s on 4 vCPUs (AMD EPYC).", "r²SCAN relaxation, 6 runs (78 to 81 atoms): 32 to 72 s each on 16 vCPUs (AMD EPYC, Intel Xeon).", "r²SCAN single point, 6 runs (78 to 81 atoms): 6 to 8 s each on 16 vCPUs (AMD EPYC).", "HSE06 single point, 6 runs (78 to 81 atoms): 13 to 24 s each on 16 vCPUs (AMD EPYC, Intel Xeon)."]}